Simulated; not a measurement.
{"formula": "Ba3(BH4)3(BO3)", "space_group": "Cmc2_1", "property": "band gap", "method": {"name": "HSE06, without phonons or spin–orbit coupling, but for the values that name the coupling", "program": "dft", "known_error": "In our tests on crystals other than halides to which it gave 4 to 6 eV, HSE06 missed 14 measured band gaps by 0.4 eV on average, nearly always too narrow, and 28 edges of absorption by as much, either way."}, "structure": {"cell": {"a": 9.905, "b": 8.878, "c": 13.152}, "sites": [["Ba", "4a", 0, 0.0641, 0], ["Ba", "8b", 0.2343, 0.2233, 0.2665], ["H", "4a", 0, 0.3753, 0.7965], ["H", "4a", 0, 0.4054, 0.3247], ["H", "8b", 0.0991, 0.4861, 0.2022], ["H", "8b", 0.1272, 0.2257, 0.462], ["H", "8b", 0.1745, 0.3236, 0.9746], ["H", "8b", 0.1994, 0.1253, 0.5865], ["H", "8b", 0.239, 0.3424, 0.5572], ["B", "4a", 0, 0.003, 0.2741], ["B", "4a", 0, 0.5005, 0.7568], ["B", "8b", 0.2236, 0.2177, 0.5197], ["O", "4a", 0, 0.109, 0.1969], ["O", "8b", 0.1207, 0.0426, 0.817]], "relaxed_in": "r²SCAN", "starting_structure": "a guess, made by putting other elements into another crystal's structure, and relaxing or resizing it with learned potentials"}, "values": {"band_gap_eV": 5.41, "gap_type": "direct", "valence_top_at": "Γ", "conduction_bottom_at": "Γ", "least_direct_gap_eV": 5.41, "band_gap_with_spin_orbit_eV": 5.41}, "ground_state": {"method": "r²SCAN", "program": "dft", "energy_above_hull_meV_per_atom": 0, "band_gap_eV": 4.32, "magnetic_order": "none"}, "notes_on_the_results": {"notes": ["Spin–orbit coupling doesn't change the gap in r²SCAN on this structure, and so is taken not to change HSE06's."]}, "run_times": {"this_property": ["HSE06 single point with band energies (44 atoms, 16 k-points, bands at 3 k-points): 29 s on 16 vCPUs (AMD EPYC).", "r²SCAN+SOC single point with band energies (44 atoms, 16 k-points, with a search for the band edges over many further k-points): 2.5 min on 16 vCPUs (Intel Xeon).", "Together these used 48 vCPU-minutes.", "Of these, the runs added for a study of the band edges with spin–orbit coupling (methods run: r²SCAN+SOC) used 40 vCPU-minutes.", "A calculation may also rest on runs that weren't added for it."]}}